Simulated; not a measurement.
{"title": "Ordered monolayers of R–PO(OH)₂ (R = undecyl) on bare Pt(111)", "method": "Plane-wave PAW DFT in VASP 6.6.1, at 0 K with no vibrations. rev-vdW-DF2 relaxed the structures, and r²SCAN+rVV10, optB88-vdW and BEEF-vdW are single points on those. The three vdW-DFs use VASP's recommended PAW datasets at 500 eV, and r²SCAN+rVV10 harder ones at 600 eV. The single points have real-space projectors, a dipole correction and on a metal a finer mesh of k-points than the relaxations. Smearing is Gaussian, of 0.15 eV on a metal and otherwise 0.03, and energies are extrapolated to none. At each density, rigid molecules with extended chains were packed from random starts, the learned potential PET-MAD-S with D3 relaxed and varied the best of those, and DFT relaxed the lowest few. The free molecule is the lowest of up to four conformers, with its chain extended. A second search on the potential began from the lowest arrangements of the heads and their protons that it had found with ethyl tails.", "known_errors": "This kind of calculation missed our marks against measured monolayers, each of which was compared at its measured density, or else at the one with the lowest energy per molecule. For 33 layers the change of work function was off by 0.5 to 0.6 eV (69 to 87%, by the functional), mostly too negative, which is about as poor as guessing one value. Only 8 of those were measured from a clean face, and there rev-vdW-DF2 was off by 0.4 eV (56%). The tilts of 22 were off by 23° (109%), mostly too large. The thicknesses of 13 were off by 18%, and the densities of 18 by 19%, both mostly too small. The energies are unchecked. A second, harder search of 55 random layers found a packing over 0.1 eV lower for 3 of them, by up to 0.3 eV (16%). It moved their changes of work function, which depend strongly on the packing, by about 0.14 eV (12%) on average, and by up to 1.6 eV. Finer k-points moved 16 layers' energies by at most 0.02 eV (0.3% on average). The layer is a perfect crystal with at most three molecules in its cell, on a flat face. So small a cell can space the heads unevenly, which overstates a layer's crowding. A real layer has disordered chains, domains and pinholes, and may rebuild the face, as thiolates do on Cu, Ag and Au by binding adatoms. The search started from the stated form of the head, with acidic protons free to move, so another form may be lower. No barrier to forming the layer, or to its falling apart, was calculated. The energies leave out the entropy that a gas loses on binding, and any solvent, so they don't by themselves say which density forms. ", "face": {"name": "bare Pt(111)", "made": "The slab was cut from the bulk crystal, with 4 atomic layers. The lowest 2 are held at the bulk's places. It keeps the lattice constants of r²SCAN+rVV10, and was relaxed again in each layer's own cell."}, "molecule": {"formula": "C₁₁H₂₅O₃P", "smiles": "OP(=O)(O)CCCCCCCCCCC", "R": "undecyl"}, "equation": "R–PO(OH)₂ → RPO₃H* + ½ H₂", "notation": "* marks what is on the face, and a negative energy is downhill from the clean face and the gas. A tilt is from the face's normal, and the thickness runs from the clean face's highest atom to each molecule's highest, both other than H, and is averaged over the cell's molecules. The change of work function is that of the vacuum level over the face, against that under the slab.", "layers": [{"molecules_per_nm²": 5.0, "area_per_molecule_Å²": 20.0, "molecules_in_the_cell": 1, "k_points": "10×10", "energy_of_the_equation_per_molecule_eV": {"rev-vdW-DF2": -1.64, "r²SCAN+rVV10": -1.92, "optB88-vdW": -2.16, "BEEF-vdW": -0.8}, "energy_per_area_in_rev-vdW-DF2_eV_per_nm²": -8.2, "change_of_work_function_eV": {"rev-vdW-DF2": -2.28, "r²SCAN+rVV10": -2.22, "optB88-vdW": -2.23, "BEEF-vdW": -2.07}, "work_function_of_the_clean_slab_eV": {"rev-vdW-DF2": 5.98, "r²SCAN+rVV10": 5.84, "optB88-vdW": 5.99, "BEEF-vdW": 5.92}, "tilt_of_each_tail_degrees": [33], "thickness_Å": 15.3, "gauche_bonds_within_the_cell's_tails": 0, "each_molecule's_bonds_to_the_face_Å": ["O–Pt 2.14, O–Pt 2.21"], "packings_relaxed_with_the_potential": 225, "DFT's_other_packings_above_it_eV_per_molecule": [0.01, 0.02], "notes_on_the_results": {"doubts": ["One of the face's Pt has moved by 0.9 Å under the layer, and the values include that change of the face."]}}, {"molecules_per_nm²": 4.28, "area_per_molecule_Å²": 23.4, "molecules_in_the_cell": 2, "k_points": "4×9", "energy_of_the_equation_per_molecule_eV": {"rev-vdW-DF2": -1.64, "r²SCAN+rVV10": -1.84, "optB88-vdW": -2.1, "BEEF-vdW": -1.04}, "energy_per_area_in_rev-vdW-DF2_eV_per_nm²": -7.0, "change_of_work_function_eV": {"rev-vdW-DF2": -1.88, "r²SCAN+rVV10": -1.84, "optB88-vdW": -1.83, "BEEF-vdW": -1.68}, "work_function_of_the_clean_slab_eV": {"rev-vdW-DF2": 5.99, "r²SCAN+rVV10": 5.84, "optB88-vdW": 6.0, "BEEF-vdW": 5.92}, "tilt_of_each_tail_degrees": [40, 39], "thickness_Å": 14.3, "gauche_bonds_within_the_cell's_tails": 0, "each_molecule's_bonds_to_the_face_Å": ["O–Pt 2.12, O–Pt 2.18", "O–Pt 2.14, O–Pt 2.20"], "packings_relaxed_with_the_potential": 236, "DFT's_other_packings_above_it_eV_per_molecule": [0.21, 0.23]}, {"molecules_per_nm²": 3.75, "area_per_molecule_Å²": 26.7, "molecules_in_the_cell": 1, "k_points": "8×9", "energy_of_the_equation_per_molecule_eV": {"rev-vdW-DF2": -1.69, "r²SCAN+rVV10": -1.91, "optB88-vdW": -2.17, "BEEF-vdW": -1.0}, "energy_per_area_in_rev-vdW-DF2_eV_per_nm²": -6.3, "change_of_work_function_eV": {"rev-vdW-DF2": -1.71, "r²SCAN+rVV10": -1.68, "optB88-vdW": -1.68, "BEEF-vdW": -1.53}, "work_function_of_the_clean_slab_eV": {"rev-vdW-DF2": 5.99, "r²SCAN+rVV10": 5.84, "optB88-vdW": 6.0, "BEEF-vdW": 5.92}, "tilt_of_each_tail_degrees": [50], "thickness_Å": 12.6, "gauche_bonds_within_the_cell's_tails": 0, "each_molecule's_bonds_to_the_face_Å": ["O–Pt 2.14, O–Pt 2.20"], "packings_relaxed_with_the_potential": 239, "DFT's_other_packings_above_it_eV_per_molecule": [0.05]}], "between_the_densities": {"molecules_per_nm²_with_the_lowest_energy_per_molecule": {"rev-vdW-DF2": 3.75, "r²SCAN+rVV10": 5.0, "optB88-vdW": 3.75, "BEEF-vdW": 4.28}, "one_density_is_within_0.05_eV_of_the_lowest_in_every_method": true, "energy_of_each_added_molecule_eV": {"from 3.75 to 4.28 per nm²": {"rev-vdW-DF2": -1.3, "r²SCAN+rVV10": -1.3, "optB88-vdW": -1.6, "BEEF-vdW": -1.3}, "from 4.28 to 5.00 per nm²": {"rev-vdW-DF2": -1.6, "r²SCAN+rVV10": -2.4, "optB88-vdW": -2.5, "BEEF-vdW": 0.7}}, "note": "An added molecule's energy is a small difference between two layers, which magnifies their errors several times."}, "structure_of_one_layer": {"molecules_per_nm²": 5.0, "cell_Å": [[-4.163, 2.404, 0.0], [0.0, -4.807, 0.0], [0.0, 0.0, 42.0]], "atoms_Å": ["Pt -1.39 -0.80 1.00 held", "Pt 0.00 -1.60 3.27 held", "Pt -3.09 -0.16 5.56", "Pt -2.23 -1.28 7.86", "Pt -2.78 1.60 1.00 held", "Pt -1.39 0.80 3.27 held", "Pt -4.46 2.23 5.61", "Pt -3.61 -3.67 7.94", "Pt 0.00 -3.21 1.00 held", "Pt -2.78 -1.60 3.27 held", "Pt -1.68 -2.59 5.56", "Pt -5.00 -1.28 7.92", "O -3.49 -3.75 10.14", "P -2.13 -4.14 10.72", "O -0.90 -3.52 10.05", "O -1.96 -5.74 10.71", "C -2.11 -3.66 12.46", "C -0.81 -4.05 13.17", "C -0.71 -3.44 14.57", "C 0.57 -3.82 15.31", "C 0.68 -3.19 16.70", "C 1.96 -3.57 17.44", "C 2.07 -2.96 18.83", "C 3.34 -3.35 19.57", "C 3.45 -2.75 20.97", "C 4.73 -3.16 21.70", "C 4.84 -2.59 23.11", "H -1.00 -6.01 10.54", "H -2.99 -4.11 12.95", "H -2.25 -2.57 12.46", "H -0.74 -5.15 13.24", "H 0.05 -3.72 12.56", "H -0.78 -2.33 14.50", "H -1.59 -3.75 15.18", "H 1.45 -3.51 14.70", "H 0.63 -4.92 15.39", "H 0.62 -2.09 16.62", "H -0.20 -3.50 17.31", "H 2.83 -3.27 16.83", "H 2.02 -4.68 17.52", "H 1.19 -3.26 19.44", "H 2.01 -1.85 18.75", "H 4.22 -3.04 18.97", "H 3.40 -4.45 19.64", "H 3.41 -1.65 20.91", "H 2.58 -3.06 21.57", "H 4.78 -4.27 21.74", "H 5.61 -2.85 21.10", "H 3.99 -2.93 23.74", "H 4.82 -1.49 23.10", "H 5.77 -2.91 23.61"]}, "run_times": ["rev-vdW-DF2 relaxation of a molecule in VASP, with the learned potential PET-MAD-S choosing the steps, 4 runs (40 atoms): 436 to 760 s each on 32 vCPUs (AMD EPYC).", "single points of a molecule in VASP, in rev-vdW-DF2, optB88-vdW, BEEF-vdW (40 atoms): 299 s on 32 vCPUs (Intel Xeon).", "single points of a molecule in VASP, in r²SCAN+rVV10 (40 atoms): 511 s on 32 vCPUs (AMD EPYC).", "rev-vdW-DF2 relaxation of a molecule in VASP, with the learned potential PET-MAD-S choosing the steps (2 atoms): 160 s on 8 vCPUs (AMD EPYC).", "single points of a molecule in VASP, in rev-vdW-DF2, optB88-vdW, BEEF-vdW (2 atoms): 206 s on 8 vCPUs (AMD EPYC).", "single points of a molecule in VASP, in r²SCAN+rVV10 (2 atoms): 183 s on 8 vCPUs (AMD EPYC).", "search over packings with the learned potential PET-MAD-S and D3, 12 runs (24 to 55 atoms): 118 to 483 s each on 16 vCPUs (AMD EPYC, Intel Xeon).", "rev-vdW-DF2 relaxation in VASP, with the learned potential PET-MAD-S choosing the steps, 9 runs (51 to 106 atoms): 551 to 6,487 s each on 32 vCPUs (AMD EPYC, Intel Xeon).", "rev-vdW-DF2 relaxation in VASP, with the learned potential PET-MAD-S choosing the steps, 7 runs (12 to 28 atoms): 725 to 1,659 s each on 16 vCPUs (AMD EPYC, Intel Xeon).", "single points in VASP, in rev-vdW-DF2, optB88-vdW, BEEF-vdW, 3 runs (51 to 106 atoms): 1,689 to 2,817 s each on 32 vCPUs (AMD EPYC, Intel Xeon).", "single points in VASP, in r²SCAN+rVV10, 6 runs (12 to 106 atoms): 1,917 to 7,792 s each on 32 vCPUs (AMD EPYC, Intel Xeon).", "single points in VASP, in rev-vdW-DF2, with spin, 3 runs (51 to 106 atoms): 409 to 2,020 s each on 32 vCPUs (AMD EPYC).", "single points in VASP, in rev-vdW-DF2, optB88-vdW, BEEF-vdW, 3 runs (12 to 28 atoms): 1,548 to 2,132 s each on 16 vCPUs (AMD EPYC).", "search over packings with the learned potential PET-MAD-S and D3, 6 runs (52 to 106 atoms): 319 to 769 s each on 32 vCPUs (AMD EPYC, Intel Xeon)."]}